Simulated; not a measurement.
{"material": "P6/mmm ZrB₂(0001) on P2₁ Te₂O₅(001)", "family": "metals on semiconductors and insulators", "design": {"substrate": "Te2O5", "film": "ZrB2", "fit": 1}, "method": "One abrupt interface between two stoichiometric slabs in vacuum, at 0 K, with the film strained to the substrate. Indices are on the axes of each space group's standard setting. Each crystal was relaxed beforehand in r²SCAN+rVV10 in VASP. The learned potential PET-MAD ranked its faces and endings, and with D3 chose the arrangement, and but for magnetic metals and some other magnets set the film's thinning and inner displacements and each slab's far face, which DFT holds as they are. r²SCAN+rVV10 in our DFT code (PAW, 480 eV, dipole correction) relaxed up to 6 Å on each side of the interface, and the same atoms of each slab alone, for up to three pairs of endings. The values are those of the pair with the highest work of separation less the cost of its two cuts, which is the potential's less what the bare slabs gain in DFT. Band edges are those of the unstrained bulk crystals in HSE06, plus any spin–orbit shift from r²SCAN in VASP, lined up by the atoms' potentials in each slab's middle, and followed to the interface along any field there.", "check_against_measurements": {"summary": "The barriers were compared with published measurements on 249 pairs, whatever face was measured and with a pair's two barriers related by its measured gap, and were 0.45 eV off for electrons and 0.53 for holes (root mean square), with the largest misses on wide gaps. Their differences between two substrates under one metal beat predicting none, though for electrons only narrowly without the gaps of over 5 eV, but those between two metals on one substrate didn't: they were 0.44 eV off against 0.38, though 70% of those measured at 0.2 eV or more had the right sign. The works were compared with those of 62 pairs, mostly from liquid drops on ceramics or glass and then raised by 28% (the median by which the solid metals' calculated surface energies exceed their liquids' measured surface tensions), and were 0.76 J/m² too high on average, most of all on nitrides, SiC and diamond, and their differences were worse than predicting none (1.04 against 0.54 J/m²). The dipole is unchecked. Where two metals' barriers were calculated to differ by 0.65 eV or more, the measured difference was typically a third of that, so a ranking of metals is the calculation's, and may not hold in real contacts. The 25 electron barriers that were calculated at 0.6 eV or less, with 1.5 eV or more for holes, were 0.5 eV too low on average. About a fifth of the library was added after this comparison: most of its magnets, ordered alloys and semimetals, every crystal of over 24 atoms, and those with Pr, Nd or a noble gas. Eleven electron barriers with those metals, seven of them Cr's, were then 0.77 eV off, or 0.43 without Cr on BN, which was 2.2 eV too low. Three more were stopped unfinished.", "properties": {"electron barrier": {"bar": "missed, with an error in a change of substrate of 0.63 eV, against a bar of 0.40 and 1.31 for predicting no change", "least_change_taken_as_resolved": "0.65 eV"}, "hole barrier": {"bar": "missed, with an error in a change of substrate of 0.80 eV, against a bar of 0.40 and 1.71 for predicting no change", "least_change_taken_as_resolved": "0.8 eV"}}, "failed": {"a barrier's change between two metals on one substrate": "an error of 0.44 eV, against a bar of 0.40 and 0.38 for predicting no change", "work of separation": "an error in a change of 1.04 J/m², against a bar of 0.45 and 0.54 for predicting no change"}}, "warnings": ["Nothing tests whether the two crystals would react, or whether this interface could be grown. Other faces, endings or oxygen contents can give very different values."], "caution": "Some of these results are doubtful; see the notes after them.", "substrate": {"formula": "Te2O5", "space_group": "P2_1", "lattice_lengths_A": [5.371, 4.681, 7.903], "face": "(001)", "cells_in_the_ending": 1, "outer_planes_before_relaxing": "O, Te at 0.8 Å, O₂ at 2.1 Å, O₂ at 3.0 Å", "hse06_gap_eV": 3.33, "r2scan_rvv10_gap_without_spin_orbit_coupling_eV": 2.56, "spin_orbit_coupling_included": true, "bare_ionisation_energy_eV": 8.27, "bare_electron_affinity_eV": 4.94}, "film": {"formula": "ZrB2", "space_group": "P6/mmm", "lattice_lengths_A": [3.165, 3.165, 3.547], "face": "(0001)", "cells_in_the_ending": 1, "outer_planes_before_relaxing": "Zr, B₂ at 1.8 Å", "note": "The lattice lengths are the unstrained crystal's, and the bare levels the strained film's.", "bare_work_function_eV": 4.71}, "fit": "6 cells of ZrB₂(0001) on 2 of Te₂O₅(001), with [1-100] along [100], in 50.3 Å² and 156 atoms; the film is strained by −1.4% and −2.0% in the plane and +1.3% along its normal", "values": {"electron_barrier_eV": 1.16, "hole_barrier_eV": 2.18, "work_of_separation_J_per_m2": 3.79, "shortest_distance_across_A": 2.03, "interface_dipole_eV": -1.38}, "standard_errors": {}, "definitions": {"electron_barrier_eV": "The substrate's conduction edge less the Fermi level.", "hole_barrier_eV": "The Fermi level less the substrate's valence edge.", "work_of_separation_J_per_m2": "The energy to part the interface into two relaxed slabs, with the film still strained.", "shortest_distance_across_A": "The shortest distance between an atom of the substrate and one of the film.", "interface_dipole_eV": "How far joining raises the film's levels against the substrate's, from where a common vacuum level puts them."}, "search": ["the learned potential PET-MAD, with D3's dispersion, relaxed 32 placings of 2 pairs of endings, and has a work of separation of 3.97 J/m² for this one", "Te₂O₅ ends, before relaxing and in one cell of its face, in O, Te at 0.8 Å, O₂ at 2.1 Å, O₂ at 3.0 Å", "ZrB₂ ends, before relaxing and in one cell of its face, in Zr, B₂ at 1.8 Å"], "other_endings": [], "bonding": "shortest distance across 2.03 Å (Zr–O, the film's atom first); contacts within 1.17 times their covalent radii and 0.7 Å of both atoms' shortest: Zr–O 11.9 per nm² at 2.03–2.11 Å, Zr–Te 2.0 per nm² at 2.80 Å", "structure": {"cell_A": [[0.0, 5.371, 0.0], [-9.362, 0.0, 0.0], [0.0, 0.0, 50.4]], "symbols": "O Te O O O O Te Te O O O O Te O O Te O O O O Te Te O O O O Te O O Te O O O O Te Te O O O O Te O O Te O O O O Te Te O O O O Te O O Te O O O O Te Te O O O O Te O O Te O O O O Te Te O O O O Te O B B Zr B B Zr B B Zr B B Zr B B Zr B B Zr B B Zr B B Zr B B Zr B B Zr B B Zr B B Zr B B Zr B B Zr B B Zr B B Zr B B Zr B B Zr B B Zr B B Zr B B Zr B B Zr B B Zr B B Zr", "substrate_atoms": 84, "positions_from_the_learned_potential_A": [[-2.92, 0.84, 6.83], [-4.41, 1.3, 7.72], [-3.73, 2.68, 8.95], [-4.26, 5.3, 9.1], [-1.68, 1.24, 9.92], [-1.61, 3.91, 9.96], [-2.85, 2.62, 10.63], [-0.53, 5.28, 10.78], [-3.95, 3.98, 11.45], [-4.0, 1.3, 11.48], [-1.89, 2.54, 12.29], [-1.36, 5.24, 12.47], [-2.33, 1.25, 13.65], [-0.69, 1.57, 14.49], [-3.03, 2.97, 14.59], [-4.67, 3.29, 15.42], [-3.7, 4.67, 16.6], [-4.24, 2.01, 16.78], [-1.62, 3.3, 17.58], [-1.63, 0.62, 17.62], [-2.85, 4.66, 18.25], [-0.5, 1.94, 18.45], [-3.97, 0.62, 19.08], [-3.96, 3.31, 19.12], [-1.9, 4.59, 19.92], [-1.36, 1.94, 20.1], [-2.33, 3.32, 21.28], [-0.69, 3.63, 22.11], [-3.03, 5.04, 22.21], [-4.67, 5.35, 23.05], [-3.73, 1.39, 24.21], [-4.29, 4.07, 24.44], [-1.77, 5.21, 25.15], [-1.53, 2.54, 25.15], [-2.84, 1.31, 25.86], [-0.57, 3.95, 26.04], [-3.74, 2.78, 26.72], [-4.06, 0.12, 26.78], [-1.76, 1.35, 27.45], [-1.5, 3.95, 27.75], [-1.95, 0.12, 28.97], [-0.27, 2.54, 30.1], [-7.6, 0.84, 6.83], [-9.09, 1.3, 7.72], [-8.41, 2.68, 8.95], [-8.94, 5.3, 9.1], [-6.36, 1.24, 9.92], [-6.29, 3.91, 9.96], [-7.53, 2.62, 10.63], [-5.21, 5.28, 10.78], [-8.63, 3.98, 11.45], [-8.69, 1.3, 11.48], [-6.57, 2.54, 12.29], [-6.04, 5.24, 12.47], [-7.01, 1.25, 13.65], [-5.37, 1.57, 14.49], [-7.71, 2.97, 14.59], [-9.35, 3.29, 15.42], [-8.38, 4.67, 16.6], [-8.92, 2.01, 16.78], [-6.3, 3.3, 17.58], [-6.31, 0.62, 17.62], [-7.53, 4.66, 18.25], [-5.19, 1.94, 18.45], [-8.65, 0.62, 19.08], [-8.64, 3.31, 19.12], [-6.58, 4.59, 19.92], [-6.04, 1.94, 20.1], [-7.01, 3.32, 21.28], [-5.37, 3.63, 22.11], [-7.71, 5.04, 22.21], [-9.35, 5.35, 23.05], [-8.32, 1.34, 24.31], [-8.91, 4.07, 24.41], [-6.48, 5.14, 25.45], [-6.15, 2.45, 25.52], [-7.59, 1.28, 26.04], [-5.12, 3.97, 26.17], [-8.59, 2.77, 26.77], [-8.9, 0.04, 26.77], [-6.88, 1.08, 27.89], [-5.7, 3.87, 28.01], [-7.28, 4.76, 28.91], [-5.0, 1.66, 30.07], [-8.1, 5.21, 43.57], [-0.3, 4.31, 43.57], [-8.1, 3.42, 41.89], [-8.1, 5.21, 40.09], [-0.3, 4.31, 40.09], [-8.1, 3.42, 38.3], [-8.1, 5.21, 36.51], [-0.3, 4.31, 36.51], [-8.1, 3.42, 34.73], [-8.1, 5.21, 32.95], [-0.3, 4.3, 32.94], [-8.15, 3.41, 31.23], [-1.85, 5.21, 43.57], [-3.42, 4.31, 43.57], [-1.86, 3.42, 41.89], [-1.86, 5.21, 40.09], [-3.42, 4.31, 40.09], [-1.86, 3.42, 38.3], [-1.86, 5.21, 36.51], [-3.42, 4.31, 36.51], [-1.86, 3.42, 34.72], [-1.86, 5.19, 32.93], [-3.43, 4.31, 32.92], [-1.8, 3.35, 31.21], [-0.29, 2.52, 43.57], [-1.86, 1.63, 43.57], [-0.3, 0.73, 41.89], [-0.3, 2.52, 40.09], [-1.86, 1.63, 40.09], [-0.3, 0.73, 38.3], [-0.3, 2.52, 36.51], [-1.86, 1.63, 36.51], [-0.3, 0.73, 34.72], [-0.29, 2.51, 33.01], [-1.85, 1.61, 32.93], [-0.27, 0.75, 31.19], [-4.98, 5.21, 43.57], [-6.54, 4.31, 43.57], [-4.98, 3.42, 41.89], [-4.98, 5.21, 40.09], [-6.54, 4.31, 40.09], [-4.98, 3.42, 38.3], [-4.98, 5.21, 36.51], [-6.54, 4.31, 36.51], [-4.97, 3.43, 34.73], [-4.98, 5.22, 32.94], [-6.53, 4.33, 32.95], [-5.02, 3.38, 31.14], [-3.42, 2.52, 43.57], [-4.98, 1.63, 43.57], [-3.42, 0.73, 41.89], [-3.42, 2.52, 40.09], [-4.98, 1.63, 40.09], [-3.42, 0.73, 38.3], [-3.42, 2.52, 36.51], [-4.98, 1.63, 36.51], [-3.41, 0.73, 34.72], [-3.43, 2.52, 32.93], [-4.97, 1.65, 33.0], [-3.49, 0.73, 31.19], [-6.54, 2.52, 43.57], [-8.1, 1.63, 43.57], [-6.54, 0.73, 41.89], [-6.54, 2.52, 40.09], [-8.1, 1.63, 40.09], [-6.54, 0.73, 38.3], [-6.54, 2.52, 36.51], [-8.1, 1.63, 36.51], [-6.54, 0.74, 34.73], [-6.53, 2.54, 32.95], [-8.1, 1.63, 32.94], [-6.49, 0.76, 31.26]], "relaxed_positions_A": [[-2.92, 0.84, 6.83], [-4.41, 1.3, 7.72], [-3.73, 2.68, 8.95], [-4.26, 5.3, 9.1], [-1.68, 1.24, 9.92], [-1.61, 3.91, 9.96], [-2.85, 2.62, 10.63], [-0.53, 5.28, 10.78], [-3.95, 3.98, 11.45], [-4.0, 1.3, 11.48], [-1.89, 2.54, 12.29], [-1.36, 5.24, 12.47], [-2.33, 1.25, 13.65], [-0.69, 1.57, 14.49], [-3.03, 2.97, 14.59], [-4.67, 3.29, 15.42], [-3.7, 4.67, 16.6], [-4.24, 2.01, 16.78], [-1.62, 3.3, 17.58], [-1.63, 0.62, 17.62], [-2.85, 4.66, 18.25], [-0.5, 1.94, 18.45], [-3.97, 0.62, 19.08], [-3.96, 3.31, 19.12], [-1.9, 4.59, 19.92], [-1.36, 1.94, 20.1], [-2.33, 3.32, 21.28], [-0.69, 3.63, 22.11], [-3.03, 5.04, 22.21], [-4.67, 5.35, 23.05], [-3.74, 1.36, 24.22], [-4.29, 4.06, 24.42], [-1.73, 5.24, 25.13], [-1.59, 2.57, 25.16], [-2.85, 1.3, 25.87], [-0.57, 3.95, 26.02], [-3.84, 2.72, 26.7], [-4.03, 0.06, 26.75], [-1.78, 1.32, 27.45], [-1.51, 3.96, 27.68], [-1.94, 0.09, 28.98], [-0.21, 2.61, 30.12], [-7.6, 0.84, 6.83], [-9.09, 1.3, 7.72], [-8.41, 2.68, 8.95], [-8.94, 5.3, 9.1], [-6.36, 1.24, 9.92], [-6.29, 3.91, 9.96], [-7.53, 2.62, 10.63], [-5.21, 5.28, 10.78], [-8.63, 3.98, 11.45], [-8.69, 1.3, 11.48], [-6.57, 2.54, 12.29], [-6.04, 5.24, 12.47], [-7.01, 1.25, 13.65], [-5.37, 1.57, 14.49], [-7.71, 2.97, 14.59], [-9.35, 3.29, 15.42], [-8.38, 4.67, 16.6], [-8.92, 2.01, 16.78], [-6.3, 3.3, 17.58], [-6.31, 0.62, 17.62], [-7.53, 4.66, 18.25], [-5.19, 1.94, 18.45], [-8.65, 0.62, 19.08], [-8.64, 3.31, 19.12], [-6.58, 4.59, 19.92], [-6.04, 1.94, 20.1], [-7.01, 3.32, 21.28], [-5.37, 3.63, 22.11], [-7.71, 5.04, 22.21], [-9.35, 5.35, 23.05], [-8.34, 1.33, 24.28], [-8.93, 4.05, 24.39], [-6.42, 5.21, 25.36], [-6.22, 2.52, 25.43], [-7.58, 1.28, 25.99], [-5.15, 3.97, 26.13], [-8.63, 2.73, 26.73], [-8.86, 0.02, 26.72], [-6.83, 1.1, 27.78], [-5.79, 3.9, 27.91], [-7.27, 4.87, 28.9], [-4.94, 1.7, 30.12], [-8.05, 5.24, 43.65], [-0.26, 4.34, 43.65], [-8.06, 3.45, 41.98], [-8.06, 5.24, 40.17], [-0.25, 4.35, 40.17], [-8.06, 3.45, 38.39], [-8.06, 5.24, 36.59], [-0.25, 4.35, 36.59], [-8.05, 3.45, 34.81], [-8.06, 5.24, 33.01], [-0.26, 4.33, 33.0], [-8.1, 3.44, 31.25], [-1.81, 5.24, 43.65], [-3.38, 4.34, 43.65], [-1.82, 3.45, 41.98], [-1.81, 5.24, 40.17], [-3.38, 4.35, 40.17], [-1.81, 3.45, 38.39], [-1.81, 5.24, 36.59], [-3.37, 4.35, 36.59], [-1.82, 3.45, 34.81], [-1.81, 5.23, 32.99], [-3.38, 4.35, 33.0], [-1.76, 3.39, 31.24], [-0.25, 2.56, 43.65], [-1.82, 1.66, 43.65], [-0.25, 0.76, 41.98], [-0.25, 2.56, 40.17], [-1.81, 1.66, 40.17], [-0.25, 0.77, 38.39], [-0.25, 2.56, 36.59], [-1.81, 1.66, 36.59], [-0.25, 0.76, 34.81], [-0.25, 2.55, 33.06], [-1.81, 1.65, 33.01], [-0.24, 0.81, 31.22], [-4.93, 5.24, 43.65], [-6.5, 4.34, 43.65], [-4.94, 3.45, 41.98], [-4.94, 5.24, 40.17], [-6.5, 4.35, 40.17], [-4.93, 3.45, 38.39], [-4.93, 5.24, 36.59], [-6.5, 4.35, 36.59], [-4.93, 3.46, 34.81], [-4.94, 5.25, 33.01], [-6.49, 4.36, 33.02], [-4.96, 3.41, 31.22], [-3.37, 2.56, 43.65], [-4.94, 1.66, 43.65], [-3.38, 0.76, 41.98], [-3.38, 2.56, 40.17], [-4.94, 1.66, 40.17], [-3.37, 0.77, 38.39], [-3.37, 2.56, 36.59], [-4.93, 1.66, 36.59], [-3.37, 0.76, 34.81], [-3.38, 2.56, 33.0], [-4.93, 1.69, 33.07], [-3.43, 0.77, 31.25], [-6.49, 2.56, 43.65], [-8.06, 1.66, 43.65], [-6.5, 0.76, 41.98], [-6.5, 2.56, 40.17], [-8.06, 1.66, 40.17], [-6.5, 0.77, 38.39], [-6.5, 2.56, 36.59], [-8.06, 1.66, 36.59], [-6.5, 0.77, 34.81], [-6.49, 2.58, 33.02], [-8.06, 1.67, 33.01], [-6.44, 0.8, 31.28]], "largest_force_eV_per_A": 0.074}, "notes_on_the_results": {"known_limit": "An outer plane is only partly filled on Te₂O₅(001) (which keeps O of a plane of O₂). Such a face's bare levels may be far from a real surface's, and so may the line-up where the crystals hardly bond. The crystals have begun to react or mix, which the values include, where atoms have lost at least half of their shortest bonds to their own crystal and are bonded to the other: 2 O of Te₂O₅ (from Te to Zr). Against measurements of liquid metals on crystals with a gap, this method's works of separation did worse than predicting no change. They are those of ideal, clean faces, and can be many times the measured ones, above all on diamond, SiC and nitrides.", "warnings": ["The joined cell has rearranged, moving an atom of O in Te₂O₅ by 2.4 Å, and another search could end elsewhere."]}, "run_times": ["structure search with the learned potential PET-MAD and D3 (156 atoms): 291 s on 16 vCPUs (Intel Xeon).", "r²SCAN+rVV10 potentials and edges of a bulk crystal in our DFT code (14 atoms): 13 s on 16 vCPUs (AMD EPYC).", "HSE06 band edges of a bulk crystal in our DFT code (14 atoms): 17 s on 16 vCPUs (AMD EPYC).", "r²SCAN+rVV10 relaxation of a slab in our DFT code, 3 runs (72 to 156 atoms): 35 to 592 s each on 16 vCPUs (AMD EPYC, Intel Xeon).", "r²SCAN+rVV10 single point of a slab in our DFT code, 3 runs (72 to 156 atoms): 66 to 314 s each on 16 vCPUs (AMD EPYC, Intel Xeon)."]}